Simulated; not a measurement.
{"property": "segregation of a dopant, solute or vacancy to a planar fault", "host": "ZnTe", "host_structure": "zinc-blende", "fault": "coherent twin boundary on (1 1 1)", "guest": "O on a site of Te, neutral", "series": ["Guests on sites of Te at the coherent twin boundary on (1 1 1) in zinc-blende ZnTe"], "definition": "A segregation energy is that of the cell with the guest at a site, less that with it at the reference, 8.4 Å from the fault's middle. A negative one means that the fault binds the guest. The twin is a rotated one, which keeps the crystal's polarity. The record is for this charge alone, which needn't be the stable one.", "method": "r²SCAN, with plane waves and PAW, in a fixed periodic cell of 240 sites, in which the faults lie 18 Å apart and the guest 15.0 Å from its images. The learned potential PET-MAD, which knows no charge, relaxed 20 starts, with the guest or its neighbours pushed off each site. r²SCAN relaxed every atom, from each ideal site and from a form off it, and from six pushes of the guest or a neighbour, shaken and without symmetry. The plane waves faded out smoothly about a cutoff of 540 eV, with Gaussian smearing of 0.01 eV, and energies are taken to zero width. The k-mesh was 2×2×1, shifted off Γ. The DFT code's search for lower electronic states ran on each final structure, and included magnetic ones. HSE06 and PBEsol repeated the main sites as single points on r²SCAN's structures, at 510 and 510 eV. The structures were scaled by 0.992 for PBEsol, which brings the pure host to that functional's own volume. There is no spin–orbit coupling, and no vibration or temperature. Neighbours are listed out to 3.23 Å, or to 1.22 times the nearest one's distance if that is more.", "known_errors": "No segregation energy has been checked against a measurement. Wider or longer cells moved ten guests' energies by 0.003 eV (3%) on average, and at most by 0.019. A search with about three times the starts, and harder shakes, changed one of 32 cases drawn at random by over 0.01 eV: an interstitial H, by 0.08. None of those guests had a lone pair.", "segregation_energy_on_the_site_nearest_the_fault's_middle_eV": {"r2SCAN": -0.017, "HSE06": -0.02, "PBEsol": -0.017}, "agreement": "The methods agree on the sign. They span 0.003, or 17% of their mean size.", "sites": [{"height_ang": 1.33, "segregation_energy_eV": {"r2SCAN": -0.017, "HSE06": -0.02, "PBEsol": -0.017}, "r2SCAN": {"without_the_guest": {"stacking": "hexagonal", "neighbours_ang": "3 Zn at 2.649, 1 Zn at 2.657", "bader_charge_e": -0.61}, "neighbours_ang": "3 Zn at 1.946", "move_off_the_site_ang": 0.57, "bader_charge_e": -1.25, "gap_on_a_mesh_that_misses_the_band_edges_eV": 2.07}}, {"height_ang": -2.22, "segregation_energy_eV": {"r2SCAN": 0.009, "HSE06": 0.009, "PBEsol": 0.011}, "r2SCAN": {"without_the_guest": {"stacking": "cubic", "neighbours_ang": "4 Zn at 2.648", "bader_charge_e": -0.61}, "neighbours_ang": "3 Zn at 1.948", "move_off_the_site_ang": 0.52, "bader_charge_e": -1.25, "gap_on_a_mesh_that_misses_the_band_edges_eV": 2.03}}, {"height_ang": 4.86, "segregation_energy_eV": {"r2SCAN": 0.006}, "r2SCAN": {"without_the_guest": {"stacking": "cubic", "neighbours_ang": "4 Zn at 2.647", "bader_charge_e": -0.61}, "neighbours_ang": "3 Zn at 1.948", "move_off_the_site_ang": 0.52, "bader_charge_e": -1.25, "gap_on_a_mesh_that_misses_the_band_edges_eV": 2.01}}, {"height_ang": -5.75, "segregation_energy_eV": {"r2SCAN": 0.001}, "r2SCAN": {"without_the_guest": {"stacking": "cubic", "neighbours_ang": "4 Zn at 2.648", "bader_charge_e": -0.61}, "neighbours_ang": "3 Zn at 1.948", "move_off_the_site_ang": 0.52, "bader_charge_e": -1.25, "gap_on_a_mesh_that_misses_the_band_edges_eV": 2.03}}, {"height_ang": 8.39, "role": "the reference", "stands_at_eV": 0.0, "r2SCAN": {"without_the_guest": {"stacking": "cubic", "neighbours_ang": "4 Zn at 2.648", "bader_charge_e": -0.61}, "neighbours_ang": "3 Zn at 1.948", "move_off_the_site_ang": 0.52, "bader_charge_e": -1.25, "gap_on_a_mesh_that_misses_the_band_edges_eV": 2.04}}], "change_in_the_fault's_energy_for_each_percent_of_those_sites_mJ_per_m2": {"about": "It's an estimate for dilute guests spread at random, with no segregation. One part sums the energies on the 3 atomic planes of Te nearest the fault, and is uncertain by about 0.1, from the reference alone. The other is from the fault's own stress, as each per cent changes the lattice by −0.158%, taken as alike along all axes.", "r2SCAN": -0.3, "its_parts": {"from_the_sites": 0.0, "from_the_lattice": -0.3}}, "relaxation_volume_at_the_reference_from_the_cell's_pressure_r2SCAN_ang3": -27.1, "clean_fault_r2SCAN": {"energy_mJ_per_m2": 10.8, "expansion_along_the_normal_ang": 0.017, "volume_for_each_site_ang3": 28.6}, "perfect_crystal_r2SCAN": {"space_group": "F-43m (216)", "unstrained_cell_to_which_the_indices_refer": {"a_ang": 6.114, "b_ang": 6.114, "c_ang": 6.114, "alpha": 90.0, "beta": 90.0, "gamma": 90.0}, "bulk_modulus_at_fixed_shape_and_sites_GPa": 50, "unstrained_gap_eV": 1.8}, "structures_r2SCAN": {"about": "The atoms are those nearest the guest, in Å from it, with z along the fault's normal.", "cell_ang": [[12.97, -7.488, 0.0], [0.0, 14.977, 0.0], [0.0, 0.0, 35.335]], "at_a_height_of_1.33_ang": ["O 0.000 0.000 0.000", "Zn 0.245 0.141 -1.924", "Zn 0.305 -1.748 0.798", "Zn -1.361 1.138 0.799", "Zn 3.101 1.790 1.236", "Te -1.702 -3.435 0.167", "Te -3.826 0.243 0.167", "Te 0.429 -2.198 -3.273", "Te -1.689 1.470 -3.273", "Te 0.471 -2.131 3.532", "Te -1.610 1.473 3.532", "Te 2.516 -3.322 0.185", "Te -1.619 3.840 0.185", "Te 2.457 1.419 -3.177", "Zn -3.882 -2.241 1.046", "Zn -1.729 -3.500 -2.478", "Zn -3.896 0.253 -2.478", "Te 2.650 1.530 3.754", "Te 2.624 4.079 0.167", "Te 4.845 0.233 0.167"], "at_the_reference": ["O 0.000 0.000 0.000", "Zn 0.262 0.152 -1.925", "Zn 0.280 -1.759 0.788", "Zn -1.384 1.123 0.787", "Zn 3.036 1.753 1.225", "Te -1.728 -3.451 0.157", "Te -3.853 0.229 0.157", "Te -1.749 -1.009 -3.299", "Te 2.446 -0.958 -3.212", "Te 0.393 2.598 -3.212", "Te 0.430 -2.154 3.522", "Te -1.650 1.450 3.522", "Te 2.471 -3.357 0.181", "Te -1.672 3.819 0.181", "Zn -3.911 -2.258 1.026", "Zn -1.786 -3.513 -2.478", "Zn -3.936 0.211 -2.478", "Te 2.586 4.047 0.155", "Te 4.798 0.217 0.155", "Te 2.607 1.505 3.747"]}, "run_times": ["r²SCAN relaxation of the perfect crystal, in the DFT code (2 atoms): 9 s on 8 vCPUs (AMD EPYC).", "r²SCAN relaxation of a fault, with single points of it and of the perfect crystal, in the DFT code (20 atoms): 104 s on 16 vCPUs (Intel Xeon).", "a search of a guest's sites and forms on the learned potential PET-MAD (240 atoms): 92 s on 16 vCPUs (AMD EPYC).", "r²SCAN runs of the wide cell without a guest, in the DFT code, 2 runs (240 atoms): 118 to 395 s each on 16 vCPUs (AMD EPYC, Intel Xeon).", "r²SCAN relaxation and single point of a guest at one site, in the DFT code, 9 runs (240 atoms): 653 to 1,713 s each on 32 vCPUs (AMD EPYC, Intel Xeon).", "r²SCAN relaxation and single point of a guest at one site, in the DFT code, 31 runs (240 atoms): 40 to 49 s each on one H100.", "HSE06 single points on r²SCAN's structures, in the DFT code (240 atoms): 255 s on one H100.", "PBEsol search for the perfect crystal's volume, in the DFT code (2 atoms): 5 s on 8 vCPUs (AMD EPYC).", "PBEsol single points on r²SCAN's structures, in the DFT code, 3 runs (240 atoms): 20 s each on one H100."]}